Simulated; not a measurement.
{"series": "Thermal ALD on Rh(111) from Rh(acac)3", "what_changes": "the co-reactant", "about": "These values are gathered from the members' own records, and the series may have further members that aren't given here. A pair of members is compared in the methods that have both. The methods disagree on it if two put it in opposite orders, each by more than any stated margin, and it's otherwise too close to tell if one is within that margin. Signs are counted likewise. A percentage is null where the mean size is within the margin. Agreement between methods doesn't show that they're right.", "quantities": [{"quantity": "the lowest temperature at which the film grows, limited or not, in K", "methods_and_checks": ["Our own mean-field simulations of thermal ALD on one face of the film, every 25 °C from 50 to 650 °C, with rate constants from plane-wave DFT: rev-vdW-DF2's structures and vibrations, and each functional's single points. Doses are 10 Pa of the precursor for 2 s and 100 Pa of each co-reactant for 10 s. optB88-vdW is close kin to rev-vdW-DF2, and RPBE has no dispersion, which can give a molecule a false barrier to landing. The model has only the film's own surface and buries free carbon only where a quantity says so, so it can miss the decomposition that ends a real window. It assumes that by-products never return, so that an uphill cycle can run, that a dose of Si or B limits itself, and that just one layer of a compound film can react in a cycle, and mixes freely. It also assumes that H and a co-reactant's own species don't crowd the precursor's, though in DFT's layers they do. Many windows rest on that, so a note gives rev-vdW-DF2's value with shared crowding where it differs. Each cycle has its own list of steps, whose choice can change a carbon-bearing precursor's growth hundreds of times, and decide whether there is any. A full layer can jam, since a step's products need their whole size in it, which can give a false lack of growth. Growth can be very sensitive to those sizes: making one residue 7% smaller cut one cycle's a hundredfold, and giving fragments that differ only in H their own sizes, in place of one, moved some onsets by over 200 K, in several functionals alike. Growth counts as the film's where it's near its composition, the precursor doesn't go on depositing with its residues, and no one foreign solid stays favoured, with over one atom a nm² of its foreign elements on the face, through all the doses (in unlimited growth, the precursor's) of the last cycle, or of most of the last ones where they swing. One usually is after some dose, so a real film may be impure. Growth doesn't count as self-limited where a longer dose of the precursor, or of a co-reactant with Al or Zn, was found to raise the deposit steeply, to several layers. All four functionals put every checked deposition from a halide, a carbonyl or RuO4 too far uphill, by about half of its enthalpy's mean size, so a lack of growth, or etching, may be false even where they agree. This model missed our pass mark against published processes (70% of each outcome right, and temperatures within 50 K, better than guessing their median and 75% in order). So did an earlier version, whose cases guided its changes. It ran at its own doses, on flat faces, and is fitted to no case, but wasn't built blind to any. Growth counted, self-limited or not, at any temperature that the paper tried, unless one foreign solid stayed favoured. The figures are rev-vdW-DF2's. Its new cases are too few for a pass. Of 6 processes that grew the metal, it grew it in 3, but all of those are just old cases with one more dose. In 6 that grew an oxide or a nitride, it grew no metal, but nothing else either. For 7 precursors, its temperatures of decomposition were a mean 219 K from the published ones (42% of the absolute temperature; +162 K with its sign), or 120 K (23%; +40 K) if their carbon can become graphite, against 85 K for guessing their median. Many of the published ones are only upper bounds, and one is disputed. On the old cases, which are no test of the changes, it grew the metal in 19 of the 24 that did (RPBE in 4, and rev-vdW-DF2 in 2 if every adsorbate crowds every other), and wrongly in 3 of the 11 that didn't. It was off by 78 K (16%; +58 K) in 18 lowest reported temperatures of growth, against 47 K for guessing, and by 267 K (50%; +255 K) in 8 of decomposition, or 126 K (24%; +37 K) with graphite, against 86 K. Temperatures outside 50 to 650 °C count as those ends, and without graphite 9 of the 15 precursors didn't decompose below 650 °C. Most of the processes that grew the metal burn the ligands of Ru, Rh or Ir, and none confirms the model's growth from a chloride, or of a silicide or an aluminide. The model also missed our pass mark on published processes for Co, Cu, Ni, Pt, W and four nitrides, with no silicide or aluminide among them. They were listed beforehand, but the model was then changed after runs on closely related cycles, and a few weren't calculated. In rev-vdW-DF2 it grew the metal in 13 of 15 that did (7 if every adsorbate crowds every other, and 4 in RPBE), though two of those were only a Cu precursor's own decomposition. The count stayed at 13 until more of nitrogen's steps were added, which made it 14, but that came after these results had been seen, so the gain is no test. It grew the metal in just 2 of 12 more that had been set aside as poorer tests. It grew a conducting nitride in 2 of 10 that did, and only from 450 °C. Of 28 that gave an oxide, another nitride or nothing, it wrongly grew the conductor in 11 (4 with that crowding), and nothing in 14. With O₂ or O₃ as the only co-reactant, all 12 processes of Co, Cu, Ni and W really gave oxides, but it gave the metal in 7. It was off by a mean 122 K (23% of the absolute temperature; +89 K with its sign) in 11 lowest reported temperatures of growth, most of all on the nitrides, against 79 K for guessing their median. In 11 temperatures of decomposition, many only bounds and none on Cu or Ni, it was off by 264 K (51%; +264 K), or 135 K (26%; +84 K) with graphite, against 66 K. Those figures count as 650 °C the 2 that didn't grow below that, and the 7 that didn't decompose (1 with graphite)."], "members": [{"member": "(CH3)2NNH2", "note": "None up to 923 K in rev-vdW-DF2, r²SCAN+rVV10, optB88-vdW and RPBE. With shared crowding, 673 K. The cycles already deposit from 673 K in rev-vdW-DF2 (solid C), 648 K in r²SCAN+rVV10 (solid C) and 598 K in optB88-vdW (solid C), and only the favouring of that solid keeps this from counting. How much of it would form wasn't calculated. The precursor's carbon has no sink in the model's main runs, so any that stays shuts the face, and limits the growth by assumption. A lack of deposition by the precursor alone, or a window's upper end, is therefore no sign that it's stable. In the other limit, if its carbon can also become graphite with no barrier, which may be too easy, the precursor alone first goes on depositing at 225 °C in rev-vdW-DF2. Only bare C atoms and chains become graphite, so any other fragments can jam the face, and delay that by over 100 K."}, {"member": "(CH3)3CNH2", "note": "None up to 923 K in rev-vdW-DF2, r²SCAN+rVV10, optB88-vdW and RPBE. The precursor's carbon has no sink in the model's main runs, so any that stays shuts the face, and limits the growth by assumption. A lack of deposition by the precursor alone, or a window's upper end, is therefore no sign that it's stable. In the other limit, if its carbon can also become graphite with no barrier, which may be too easy, the precursor alone first goes on depositing at 225 °C in rev-vdW-DF2. Only bare C atoms and chains become graphite, so any other fragments can jam the face, and delay that by over 100 K."}, {"member": "Al(CH3)3", "note": "None up to 923 K in rev-vdW-DF2, r²SCAN+rVV10, optB88-vdW and RPBE. The precursor's carbon has no sink in the model's main runs, so any that stays shuts the face, and limits the growth by assumption. A lack of deposition by the precursor alone, or a window's upper end, is therefore no sign that it's stable. In the other limit, if its carbon can also become graphite with no barrier, which may be too easy, the precursor alone first goes on depositing at 225 °C in rev-vdW-DF2. Only bare C atoms and chains become graphite, so any other fragments can jam the face, and delay that by over 100 K. Near or below the simulated amounts of CHC*, DFT's layers rebuild the face or react, so their saturation is unsure, and a real face may go on reacting."}, {"member": "AlH3(N(CH3)3)", "note": "None up to 923 K in rev-vdW-DF2, r²SCAN+rVV10, optB88-vdW and RPBE. The precursor's carbon has no sink in the model's main runs, so any that stays shuts the face, and limits the growth by assumption. A lack of deposition by the precursor alone, or a window's upper end, is therefore no sign that it's stable. In the other limit, if its carbon can also become graphite with no barrier, which may be too easy, the precursor alone first goes on depositing at 225 °C in rev-vdW-DF2. Only bare C atoms and chains become graphite, so any other fragments can jam the face, and delay that by over 100 K."}, {"member": "B2H6", "note": "None up to 923 K in rev-vdW-DF2, r²SCAN+rVV10, optB88-vdW and RPBE. The precursor's carbon has no sink in the model's main runs, so any that stays shuts the face, and limits the growth by assumption. A lack of deposition by the precursor alone, or a window's upper end, is therefore no sign that it's stable. In the other limit, if its carbon can also become graphite with no barrier, which may be too easy, the precursor alone first goes on depositing at 225 °C in rev-vdW-DF2. Only bare C atoms and chains become graphite, so any other fragments can jam the face, and delay that by over 100 K. Near or below the simulated amounts of B*, DFT's layers rebuild the face or react, so their saturation is unsure, and a real face may go on reacting."}, {"member": "CH3CH(CH3)OH", "note": "None up to 923 K in rev-vdW-DF2, r²SCAN+rVV10, optB88-vdW and RPBE. The precursor's carbon has no sink in the model's main runs, so any that stays shuts the face, and limits the growth by assumption. A lack of deposition by the precursor alone, or a window's upper end, is therefore no sign that it's stable. In the other limit, if its carbon can also become graphite with no barrier, which may be too easy, the precursor alone first goes on depositing at 225 °C in rev-vdW-DF2. Only bare C atoms and chains become graphite, so any other fragments can jam the face, and delay that by over 100 K."}, {"member": "CH3CH2I and then H2", "note": "None up to 923 K in RPBE. With shared crowding, 798 K. The cycles already deposit from 448 K in rev-vdW-DF2 (solid C), and only the favouring of that solid keeps this from counting. How much of it would form wasn't calculated. At 300 °C rev-vdW-DF2 favours solid C after Rh(acac)3, by 0.94 eV an atom; and C after CH3CH2I, by 0.99 eV an atom. The model keeps such atoms on top, for another dose to remove, so a real film may be less pure, or that solid. The precursor's carbon has no sink in the model's main runs, so any that stays shuts the face, and limits the growth by assumption. A lack of deposition by the precursor alone, or a window's upper end, is therefore no sign that it's stable. In the other limit, if its carbon can also become graphite with no barrier, which may be too easy, the precursor alone first goes on depositing at 225 °C in rev-vdW-DF2. Only bare C atoms and chains become graphite, so any other fragments can jam the face, and delay that by over 100 K.", "rev-vdW-DF2": 473.0, "r²SCAN+rVV10": 498.0, "optB88-vdW": 448.0}, {"member": "CH3CH2OH", "note": "None up to 923 K in rev-vdW-DF2, r²SCAN+rVV10, optB88-vdW and RPBE. The precursor's carbon has no sink in the model's main runs, so any that stays shuts the face, and limits the growth by assumption. A lack of deposition by the precursor alone, or a window's upper end, is therefore no sign that it's stable. In the other limit, if its carbon can also become graphite with no barrier, which may be too easy, the precursor alone first goes on depositing at 225 °C in rev-vdW-DF2. Only bare C atoms and chains become graphite, so any other fragments can jam the face, and delay that by over 100 K."}, {"member": "CH3OH", "note": "None up to 923 K in rev-vdW-DF2, r²SCAN+rVV10, optB88-vdW and RPBE. The precursor's carbon has no sink in the model's main runs, so any that stays shuts the face, and limits the growth by assumption. A lack of deposition by the precursor alone, or a window's upper end, is therefore no sign that it's stable. In the other limit, if its carbon can also become graphite with no barrier, which may be too easy, the precursor alone first goes on depositing at 225 °C in rev-vdW-DF2. Only bare C atoms and chains become graphite, so any other fragments can jam the face, and delay that by over 100 K."}, {"member": "H2", "note": "None up to 923 K in RPBE. With shared crowding, 498 K. At 300 °C rev-vdW-DF2 favours solid C after Rh(acac)3, by 0.94 eV an atom. The model keeps such atoms on top, for another dose to remove, so a real film may be less pure, or that solid. The precursor's carbon has no sink in the model's main runs, so any that stays shuts the face, and limits the growth by assumption. A lack of deposition by the precursor alone, or a window's upper end, is therefore no sign that it's stable. In the other limit, if its carbon can also become graphite with no barrier, which may be too easy, the precursor alone first goes on depositing at 225 °C in rev-vdW-DF2. Only bare C atoms and chains become graphite, so any other fragments can jam the face, and delay that by over 100 K.", "rev-vdW-DF2": 473.0, "r²SCAN+rVV10": 498.0, "optB88-vdW": 448.0}, {"member": "H2O", "note": "None up to 923 K in RPBE. With shared crowding, none. The cycles already deposit from 498 K in rev-vdW-DF2 (solid C), 523 K in r²SCAN+rVV10 (solid C) and 498 K in optB88-vdW (solid C), and only the favouring of that solid keeps this from counting. How much of it would form wasn't calculated. At 350 °C rev-vdW-DF2 favours solid C after Rh(acac)3, by 0.85 eV an atom. The model keeps such atoms on top, for another dose to remove, so a real film may be less pure, or that solid. The precursor's carbon has no sink in the model's main runs, so any that stays shuts the face, and limits the growth by assumption. A lack of deposition by the precursor alone, or a window's upper end, is therefore no sign that it's stable. In the other limit, if its carbon can also become graphite with no barrier, which may be too easy, the precursor alone first goes on depositing at 225 °C in rev-vdW-DF2. Only bare C atoms and chains become graphite, so any other fragments can jam the face, and delay that by over 100 K.", "rev-vdW-DF2": 548.0, "r²SCAN+rVV10": 598.0, "optB88-vdW": 548.0}, {"member": "H2O2", "note": "None up to 923 K in RPBE. With shared crowding, none. The cycles already deposit from 423 K in rev-vdW-DF2 (solid C), 473 K in r²SCAN+rVV10 (solid C) and 423 K in optB88-vdW (solid C), and only the favouring of that solid keeps this from counting. How much of it would form wasn't calculated. At 300 °C rev-vdW-DF2 favours solid C after Rh(acac)3, by 0.92 eV an atom; and RhO2 after H2O2, by 0.09 eV an atom. The model keeps such atoms on top, for another dose to remove, so a real film may be less pure, or that solid. The precursor's carbon has no sink in the model's main runs, so any that stays shuts the face, and limits the growth by assumption. A lack of deposition by the precursor alone, or a window's upper end, is therefore no sign that it's stable. In the other limit, if its carbon can also become graphite with no barrier, which may be too easy, the precursor alone first goes on depositing at 225 °C in rev-vdW-DF2. Only bare C atoms and chains become graphite, so any other fragments can jam the face, and delay that by over 100 K.", "rev-vdW-DF2": 473.0, "r²SCAN+rVV10": 523.0, "optB88-vdW": 448.0}, {"member": "HCHO", "note": "None up to 923 K in rev-vdW-DF2, r²SCAN+rVV10, optB88-vdW and RPBE. The cycles already deposit from 573 K in rev-vdW-DF2 (solid C), 548 K in r²SCAN+rVV10 (solid C) and 573 K in optB88-vdW (solid C), and only the favouring of that solid keeps this from counting. How much of it would form wasn't calculated. The precursor's carbon has no sink in the model's main runs, so any that stays shuts the face, and limits the growth by assumption. A lack of deposition by the precursor alone, or a window's upper end, is therefore no sign that it's stable. In the other limit, if its carbon can also become graphite with no barrier, which may be too easy, the precursor alone first goes on depositing at 225 °C in rev-vdW-DF2. Only bare C atoms and chains become graphite, so any other fragments can jam the face, and delay that by over 100 K."}, {"member": "HCOOH", "note": "None up to 923 K in RPBE. The cycles already deposit from 598 K in rev-vdW-DF2 (solid C), 598 K in r²SCAN+rVV10 (solid C) and 573 K in optB88-vdW (solid C), and only the favouring of that solid keeps this from counting. How much of it would form wasn't calculated. At 400 °C rev-vdW-DF2 favours solid C after Rh(acac)3, by 0.89 eV an atom. The model keeps such atoms on top, for another dose to remove, so a real film may be less pure, or that solid. The precursor's carbon has no sink in the model's main runs, so any that stays shuts the face, and limits the growth by assumption. A lack of deposition by the precursor alone, or a window's upper end, is therefore no sign that it's stable. In the other limit, if its carbon can also become graphite with no barrier, which may be too easy, the precursor alone first goes on depositing at 225 °C in rev-vdW-DF2. Only bare C atoms and chains become graphite, so any other fragments can jam the face, and delay that by over 100 K.", "rev-vdW-DF2": 673.0, "r²SCAN+rVV10": 723.0, "optB88-vdW": 673.0}, {"member": "HI and then H2", "note": "None up to 923 K in RPBE. With shared crowding, 873 K. At 300 °C rev-vdW-DF2 favours solid C after Rh(acac)3, by 0.94 eV an atom; and C after HI, by 0.64 eV an atom. The model keeps such atoms on top, for another dose to remove, so a real film may be less pure, or that solid. The precursor's carbon has no sink in the model's main runs, so any that stays shuts the face, and limits the growth by assumption. A lack of deposition by the precursor alone, or a window's upper end, is therefore no sign that it's stable. In the other limit, if its carbon can also become graphite with no barrier, which may be too easy, the precursor alone first goes on depositing at 225 °C in rev-vdW-DF2. Only bare C atoms and chains become graphite, so any other fragments can jam the face, and delay that by over 100 K.", "rev-vdW-DF2": 473.0, "r²SCAN+rVV10": 498.0, "optB88-vdW": 448.0}, {"member": "N2H4", "note": "None up to 923 K in RPBE. With shared crowding, 673 K. The cycles already deposit from 473 K in optB88-vdW (solid C), and only the favouring of that solid keeps this from counting. How much of it would form wasn't calculated. At 325 °C rev-vdW-DF2 favours solid C after Rh(acac)3, by 0.88 eV an atom. The model keeps such atoms on top, for another dose to remove, so a real film may be less pure, or that solid. The precursor's carbon has no sink in the model's main runs, so any that stays shuts the face, and limits the growth by assumption. A lack of deposition by the precursor alone, or a window's upper end, is therefore no sign that it's stable. In the other limit, if its carbon can also become graphite with no barrier, which may be too easy, the precursor alone first goes on depositing at 225 °C in rev-vdW-DF2. Only bare C atoms and chains become graphite, so any other fragments can jam the face, and delay that by over 100 K.", "rev-vdW-DF2": 498.0, "r²SCAN+rVV10": 523.0, "optB88-vdW": 498.0}, {"member": "N2O", "note": "None up to 923 K in RPBE. With shared crowding, 723 K. The cycles already deposit from 473 K in rev-vdW-DF2 (solid C), 498 K in r²SCAN+rVV10 (solid C) and 448 K in optB88-vdW (solid C), and only the favouring of that solid keeps this from counting. How much of it would form wasn't calculated. At 350 °C rev-vdW-DF2 favours solid C after Rh(acac)3, by 0.84 eV an atom; and RhO2 after N2O, by 0.07 eV an atom. The model keeps such atoms on top, for another dose to remove, so a real film may be less pure, or that solid. The precursor's carbon has no sink in the model's main runs, so any that stays shuts the face, and limits the growth by assumption. A lack of deposition by the precursor alone, or a window's upper end, is therefore no sign that it's stable. In the other limit, if its carbon can also become graphite with no barrier, which may be too easy, the precursor alone first goes on depositing at 225 °C in rev-vdW-DF2. Only bare C atoms and chains become graphite, so any other fragments can jam the face, and delay that by over 100 K.", "rev-vdW-DF2": 548.0, "r²SCAN+rVV10": 573.0, "optB88-vdW": 523.0}, {"member": "NH3", "note": "None up to 923 K in RPBE. With shared crowding, 673 K. The cycles already deposit from 523 K in rev-vdW-DF2 (solid C), 548 K in r²SCAN+rVV10 (solid C) and 523 K in optB88-vdW (solid C), and only the favouring of that solid keeps this from counting. How much of it would form wasn't calculated. At 375 °C rev-vdW-DF2 favours solid C after Rh(acac)3, by 0.82 eV an atom. The model keeps such atoms on top, for another dose to remove, so a real film may be less pure, or that solid. The precursor's carbon has no sink in the model's main runs, so any that stays shuts the face, and limits the growth by assumption. A lack of deposition by the precursor alone, or a window's upper end, is therefore no sign that it's stable. In the other limit, if its carbon can also become graphite with no barrier, which may be too easy, the precursor alone first goes on depositing at 225 °C in rev-vdW-DF2. Only bare C atoms and chains become graphite, so any other fragments can jam the face, and delay that by over 100 K.", "rev-vdW-DF2": 598.0, "r²SCAN+rVV10": 623.0, "optB88-vdW": 598.0}, {"member": "NH3 and then H2", "note": "None up to 923 K in RPBE. With shared crowding, 498 K. At 300 °C rev-vdW-DF2 favours solid C after Rh(acac)3, by 0.94 eV an atom; and C after NH3, by 0.27 eV an atom. The model keeps such atoms on top, for another dose to remove, so a real film may be less pure, or that solid. The precursor's carbon has no sink in the model's main runs, so any that stays shuts the face, and limits the growth by assumption. A lack of deposition by the precursor alone, or a window's upper end, is therefore no sign that it's stable. In the other limit, if its carbon can also become graphite with no barrier, which may be too easy, the precursor alone first goes on depositing at 225 °C in rev-vdW-DF2. Only bare C atoms and chains become graphite, so any other fragments can jam the face, and delay that by over 100 K.", "rev-vdW-DF2": 473.0, "r²SCAN+rVV10": 498.0, "optB88-vdW": 448.0}, {"member": "O2", "note": "None up to 923 K in RPBE. With shared crowding, none. The cycles already deposit from 423 K in rev-vdW-DF2 (solid C), 473 K in r²SCAN+rVV10 (solid C) and 423 K in optB88-vdW (solid C), and only the favouring of that solid keeps this from counting. How much of it would form wasn't calculated. At 300 °C rev-vdW-DF2 favours solid C after Rh(acac)3, by 0.93 eV an atom; and RhO2 after O2, by 0.40 eV an atom. The model keeps such atoms on top, for another dose to remove, so a real film may be less pure, or that solid. The precursor's carbon has no sink in the model's main runs, so any that stays shuts the face, and limits the growth by assumption. A lack of deposition by the precursor alone, or a window's upper end, is therefore no sign that it's stable. In the other limit, if its carbon can also become graphite with no barrier, which may be too easy, the precursor alone first goes on depositing at 225 °C in rev-vdW-DF2. Only bare C atoms and chains become graphite, so any other fragments can jam the face, and delay that by over 100 K. RhO2 leaves as fast as its vapour pressure in the model allows at 350 to 400 °C in RPBE. That rate is an upper bound, and the pressure can be several powers of ten off, so any etching, onset or end of growth there is unsure. Up to 400 °C the film is etched as RhO2 in only some functionals (375 to 400 °C in RPBE), so that may be their error. At 375 °C that gas's vapour pressure is about 1e-17 Pa in rev-vdW-DF2, 1e-23 Pa in r²SCAN+rVV10, 1e-18 Pa in optB88-vdW and 1e-5 Pa in RPBE.", "rev-vdW-DF2": 448.0, "r²SCAN+rVV10": 498.0, "optB88-vdW": 448.0}, {"member": "O2 and then CH3OH", "note": "None up to 923 K in RPBE. With shared crowding, 723 K. At 325 °C rev-vdW-DF2 favours solid C after Rh(acac)3, by 0.90 eV an atom; and RhO2 after O2, by 0.40 eV an atom; and C after CH3OH, by 0.22 eV an atom. The model keeps such atoms on top, for another dose to remove, so a real film may be less pure, or that solid. The precursor's carbon has no sink in the model's main runs, so any that stays shuts the face, and limits the growth by assumption. A lack of deposition by the precursor alone, or a window's upper end, is therefore no sign that it's stable. In the other limit, if its carbon can also become graphite with no barrier, which may be too easy, the precursor alone first goes on depositing at 225 °C in rev-vdW-DF2. Only bare C atoms and chains become graphite, so any other fragments can jam the face, and delay that by over 100 K. RhO2 leaves as fast as its vapour pressure in the model allows at 350 to 400 °C in RPBE. That rate is an upper bound, and the pressure can be several powers of ten off, so any etching, onset or end of growth there is unsure. Up to 400 °C the film is etched as RhO2 in only some functionals (375 to 400 °C in RPBE), so that may be their error. At 375 °C that gas's vapour pressure is about 1e-17 Pa in rev-vdW-DF2, 1e-23 Pa in r²SCAN+rVV10, 1e-18 Pa in optB88-vdW and 1e-5 Pa in RPBE.", "rev-vdW-DF2": 498.0, "r²SCAN+rVV10": 498.0, "optB88-vdW": 473.0}, {"member": "O2 and then H2", "note": "None up to 923 K in RPBE. With shared crowding, 448 K. At 275 °C rev-vdW-DF2 favours solid C after Rh(acac)3, by 0.93 eV an atom; and RhO2 after O2, by 0.39 eV an atom. The model keeps such atoms on top, for another dose to remove, so a real film may be less pure, or that solid. The precursor's carbon has no sink in the model's main runs, so any that stays shuts the face, and limits the growth by assumption. A lack of deposition by the precursor alone, or a window's upper end, is therefore no sign that it's stable. In the other limit, if its carbon can also become graphite with no barrier, which may be too easy, the precursor alone first goes on depositing at 225 °C in rev-vdW-DF2. Only bare C atoms and chains become graphite, so any other fragments can jam the face, and delay that by over 100 K. RhO2 leaves as fast as its vapour pressure in the model allows at 350 to 400 °C in RPBE. That rate is an upper bound, and the pressure can be several powers of ten off, so any etching, onset or end of growth there is unsure. Up to 400 °C the film is etched as RhO2 in only some functionals (375 to 400 °C in RPBE), so that may be their error. At 375 °C that gas's vapour pressure is about 1e-17 Pa in rev-vdW-DF2, 1e-23 Pa in r²SCAN+rVV10, 1e-18 Pa in optB88-vdW and 1e-5 Pa in RPBE.", "rev-vdW-DF2": 398.0, "r²SCAN+rVV10": 423.0, "optB88-vdW": 398.0}, {"member": "O2 and then NH3", "note": "None up to 923 K in RPBE. With shared crowding, 673 K. The cycles already deposit from 423 K in rev-vdW-DF2 (solid C), 448 K in r²SCAN+rVV10 (solid C) and 423 K in optB88-vdW (solid C), and only the favouring of that solid keeps this from counting. How much of it would form wasn't calculated. At 300 °C rev-vdW-DF2 favours solid C after Rh(acac)3, by 0.93 eV an atom; and RhO2 after O2, by 0.40 eV an atom; and RhO2 after NH3, by 0.39 eV an atom. The model keeps such atoms on top, for another dose to remove, so a real film may be less pure, or that solid. The precursor's carbon has no sink in the model's main runs, so any that stays shuts the face, and limits the growth by assumption. A lack of deposition by the precursor alone, or a window's upper end, is therefore no sign that it's stable. In the other limit, if its carbon can also become graphite with no barrier, which may be too easy, the precursor alone first goes on depositing at 225 °C in rev-vdW-DF2. Only bare C atoms and chains become graphite, so any other fragments can jam the face, and delay that by over 100 K. RhO2 leaves as fast as its vapour pressure in the model allows at 350 to 400 °C in RPBE. That rate is an upper bound, and the pressure can be several powers of ten off, so any etching, onset or end of growth there is unsure. Up to 400 °C the film is etched as RhO2 in only some functionals (375 to 400 °C in RPBE), so that may be their error. At 375 °C that gas's vapour pressure is about 1e-17 Pa in rev-vdW-DF2, 1e-23 Pa in r²SCAN+rVV10, 1e-18 Pa in optB88-vdW and 1e-5 Pa in RPBE.", "rev-vdW-DF2": 448.0, "r²SCAN+rVV10": 473.0, "optB88-vdW": 448.0}, {"member": "O3", "note": "None up to 923 K in RPBE. With shared crowding, none. The cycles already deposit from 423 K in rev-vdW-DF2 (solid RhO2) and 423 K in optB88-vdW (solid RhO2), and only the favouring of that solid keeps this from counting. How much of it would form wasn't calculated. At 300 °C rev-vdW-DF2 favours solid C after Rh(acac)3, by 0.93 eV an atom; and RhO2 after O3, by 1.18 eV an atom. The model keeps such atoms on top, for another dose to remove, so a real film may be less pure, or that solid. The precursor's carbon has no sink in the model's main runs, so any that stays shuts the face, and limits the growth by assumption. A lack of deposition by the precursor alone, or a window's upper end, is therefore no sign that it's stable. In the other limit, if its carbon can also become graphite with no barrier, which may be too easy, the precursor alone first goes on depositing at 225 °C in rev-vdW-DF2. Only bare C atoms and chains become graphite, so any other fragments can jam the face, and delay that by over 100 K. RhO2 leaves as fast as its vapour pressure in the model allows at 350 °C in RPBE. That rate is an upper bound, and the pressure can be several powers of ten off, so any etching, onset or end of growth there is unsure.", "rev-vdW-DF2": 448.0, "r²SCAN+rVV10": 473.0, "optB88-vdW": 448.0}, {"member": "O3 and then H2", "note": "None up to 923 K in RPBE. With shared crowding, 573 K. At 275 °C rev-vdW-DF2 favours solid C after Rh(acac)3, by 0.93 eV an atom; and RhO2 after O3, by 1.21 eV an atom. The model keeps such atoms on top, for another dose to remove, so a real film may be less pure, or that solid. The precursor's carbon has no sink in the model's main runs, so any that stays shuts the face, and limits the growth by assumption. A lack of deposition by the precursor alone, or a window's upper end, is therefore no sign that it's stable. In the other limit, if its carbon can also become graphite with no barrier, which may be too easy, the precursor alone first goes on depositing at 225 °C in rev-vdW-DF2. Only bare C atoms and chains become graphite, so any other fragments can jam the face, and delay that by over 100 K.", "rev-vdW-DF2": 398.0, "r²SCAN+rVV10": 423.0, "optB88-vdW": 398.0}, {"member": "Si2H6", "note": "None up to 923 K in rev-vdW-DF2, r²SCAN+rVV10, optB88-vdW and RPBE. The precursor's carbon has no sink in the model's main runs, so any that stays shuts the face, and limits the growth by assumption. A lack of deposition by the precursor alone, or a window's upper end, is therefore no sign that it's stable. In the other limit, if its carbon can also become graphite with no barrier, which may be too easy, the precursor alone first goes on depositing at 225 °C in rev-vdW-DF2. Only bare C atoms and chains become graphite, so any other fragments can jam the face, and delay that by over 100 K."}, {"member": "SiH4", "note": "None up to 923 K in rev-vdW-DF2, r²SCAN+rVV10, optB88-vdW and RPBE. The precursor's carbon has no sink in the model's main runs, so any that stays shuts the face, and limits the growth by assumption. A lack of deposition by the precursor alone, or a window's upper end, is therefore no sign that it's stable. In the other limit, if its carbon can also become graphite with no barrier, which may be too easy, the precursor alone first goes on depositing at 225 °C in rev-vdW-DF2. Only bare C atoms and chains become graphite, so any other fragments can jam the face, and delay that by over 100 K."}, {"member": "Zn(C2H5)2", "note": "None up to 923 K in rev-vdW-DF2, r²SCAN+rVV10, optB88-vdW and RPBE. The precursor's carbon has no sink in the model's main runs, so any that stays shuts the face, and limits the growth by assumption. A lack of deposition by the precursor alone, or a window's upper end, is therefore no sign that it's stable. In the other limit, if its carbon can also become graphite with no barrier, which may be too easy, the precursor alone first goes on depositing at 225 °C in rev-vdW-DF2. Only bare C atoms and chains become graphite, so any other fragments can jam the face, and delay that by over 100 K. Zn leaves as fast as its vapour pressure in the model allows at 200 to 650 °C in r²SCAN+rVV10. That rate is an upper bound, and the pressure can be several powers of ten off, so any etching, onset or end of growth there is unsure. Near or below the simulated amounts of CHC*, DFT's layers rebuild the face or react, so their saturation is unsure, and a real face may go on reacting."}, {"member": "chd", "note": "None up to 923 K in rev-vdW-DF2, r²SCAN+rVV10, optB88-vdW and RPBE. The precursor's carbon has no sink in the model's main runs, so any that stays shuts the face, and limits the growth by assumption. A lack of deposition by the precursor alone, or a window's upper end, is therefore no sign that it's stable. In the other limit, if its carbon can also become graphite with no barrier, which may be too easy, the precursor alone first goes on depositing at 225 °C in rev-vdW-DF2. Only bare C atoms and chains become graphite, so any other fragments can jam the face, and delay that by over 100 K."}], "agreement": {"margin": 25.0, "all methods": {"on_each_member's_sign": {"agree": 16, "disagree": 0}, "on_each_pair's_order": {"agree": 73, "disagree": 0, "too_close_to_tell": 47}}, "r²SCAN+rVV10 against rev-vdW-DF2": {"on_each_member's_sign": {"agree": 16, "disagree": 0}, "on_each_pair's_order": {"agree": 74, "disagree": 0, "too_close_to_tell": 46}, "mean_difference": 29.7, "mean_absolute_difference_as_percent_of_the_mean_size": 6.0, "mean_absolute_difference_in_changes_between_members_as_percent_of_their_mean_size": 17.1}, "optB88-vdW against rev-vdW-DF2": {"on_each_member's_sign": {"agree": 16, "disagree": 0}, "on_each_pair's_order": {"agree": 75, "disagree": 0, "too_close_to_tell": 45}, "mean_difference": -10.9, "mean_absolute_difference_as_percent_of_the_mean_size": 2.2, "mean_absolute_difference_in_changes_between_members_as_percent_of_their_mean_size": 17.1}}}, {"quantity": "the width of the film's window of self-limited growth up to 400 °C, in K (25 for each temperature in it)", "methods_and_checks": ["Our own mean-field simulations of thermal ALD on one face of the film, every 25 °C from 50 to 650 °C, with rate constants from plane-wave DFT: rev-vdW-DF2's structures and vibrations, and each functional's single points. Doses are 10 Pa of the precursor for 2 s and 100 Pa of each co-reactant for 10 s. optB88-vdW is close kin to rev-vdW-DF2, and RPBE has no dispersion, which can give a molecule a false barrier to landing. The model has only the film's own surface and buries free carbon only where a quantity says so, so it can miss the decomposition that ends a real window. It assumes that by-products never return, so that an uphill cycle can run, that a dose of Si or B limits itself, and that just one layer of a compound film can react in a cycle, and mixes freely. It also assumes that H and a co-reactant's own species don't crowd the precursor's, though in DFT's layers they do. Many windows rest on that, so a note gives rev-vdW-DF2's value with shared crowding where it differs. Each cycle has its own list of steps, whose choice can change a carbon-bearing precursor's growth hundreds of times, and decide whether there is any. A full layer can jam, since a step's products need their whole size in it, which can give a false lack of growth. Growth can be very sensitive to those sizes: making one residue 7% smaller cut one cycle's a hundredfold, and giving fragments that differ only in H their own sizes, in place of one, moved some onsets by over 200 K, in several functionals alike. Growth counts as the film's where it's near its composition, the precursor doesn't go on depositing with its residues, and no one foreign solid stays favoured, with over one atom a nm² of its foreign elements on the face, through all the doses (in unlimited growth, the precursor's) of the last cycle, or of most of the last ones where they swing. One usually is after some dose, so a real film may be impure. Growth doesn't count as self-limited where a longer dose of the precursor, or of a co-reactant with Al or Zn, was found to raise the deposit steeply, to several layers. All four functionals put every checked deposition from a halide, a carbonyl or RuO4 too far uphill, by about half of its enthalpy's mean size, so a lack of growth, or etching, may be false even where they agree. This model missed our pass mark against published processes (70% of each outcome right, and temperatures within 50 K, better than guessing their median and 75% in order). So did an earlier version, whose cases guided its changes. It ran at its own doses, on flat faces, and is fitted to no case, but wasn't built blind to any. Growth counted, self-limited or not, at any temperature that the paper tried, unless one foreign solid stayed favoured. The figures are rev-vdW-DF2's. Its new cases are too few for a pass. Of 6 processes that grew the metal, it grew it in 3, but all of those are just old cases with one more dose. In 6 that grew an oxide or a nitride, it grew no metal, but nothing else either. For 7 precursors, its temperatures of decomposition were a mean 219 K from the published ones (42% of the absolute temperature; +162 K with its sign), or 120 K (23%; +40 K) if their carbon can become graphite, against 85 K for guessing their median. Many of the published ones are only upper bounds, and one is disputed. On the old cases, which are no test of the changes, it grew the metal in 19 of the 24 that did (RPBE in 4, and rev-vdW-DF2 in 2 if every adsorbate crowds every other), and wrongly in 3 of the 11 that didn't. It was off by 78 K (16%; +58 K) in 18 lowest reported temperatures of growth, against 47 K for guessing, and by 267 K (50%; +255 K) in 8 of decomposition, or 126 K (24%; +37 K) with graphite, against 86 K. Temperatures outside 50 to 650 °C count as those ends, and without graphite 9 of the 15 precursors didn't decompose below 650 °C. Most of the processes that grew the metal burn the ligands of Ru, Rh or Ir, and none confirms the model's growth from a chloride, or of a silicide or an aluminide. The model also missed our pass mark on published processes for Co, Cu, Ni, Pt, W and four nitrides, with no silicide or aluminide among them. They were listed beforehand, but the model was then changed after runs on closely related cycles, and a few weren't calculated. In rev-vdW-DF2 it grew the metal in 13 of 15 that did (7 if every adsorbate crowds every other, and 4 in RPBE), though two of those were only a Cu precursor's own decomposition. The count stayed at 13 until more of nitrogen's steps were added, which made it 14, but that came after these results had been seen, so the gain is no test. It grew the metal in just 2 of 12 more that had been set aside as poorer tests. It grew a conducting nitride in 2 of 10 that did, and only from 450 °C. Of 28 that gave an oxide, another nitride or nothing, it wrongly grew the conductor in 11 (4 with that crowding), and nothing in 14. With O₂ or O₃ as the only co-reactant, all 12 processes of Co, Cu, Ni and W really gave oxides, but it gave the metal in 7. It was off by a mean 122 K (23% of the absolute temperature; +89 K with its sign) in 11 lowest reported temperatures of growth, most of all on the nitrides, against 79 K for guessing their median. In 11 temperatures of decomposition, many only bounds and none on Cu or Ni, it was off by 264 K (51%; +264 K), or 135 K (26%; +84 K) with graphite, against 66 K. Those figures count as 650 °C the 2 that didn't grow below that, and the 7 that didn't decompose (1 with graphite)."], "members": [{"member": "(CH3)2NNH2", "note": "With shared crowding, 25 K. The precursor's carbon has no sink in the model's main runs, so any that stays shuts the face, and limits the growth by assumption. A lack of deposition by the precursor alone, or a window's upper end, is therefore no sign that it's stable. In the other limit, if its carbon can also become graphite with no barrier, which may be too easy, the precursor alone first goes on depositing at 225 °C in rev-vdW-DF2. Only bare C atoms and chains become graphite, so any other fragments can jam the face, and delay that by over 100 K.", "rev-vdW-DF2": 0.0, "r²SCAN+rVV10": 0.0, "optB88-vdW": 0.0, "RPBE": 0.0}, {"member": "(CH3)3CNH2", "note": "The precursor's carbon has no sink in the model's main runs, so any that stays shuts the face, and limits the growth by assumption. A lack of deposition by the precursor alone, or a window's upper end, is therefore no sign that it's stable. In the other limit, if its carbon can also become graphite with no barrier, which may be too easy, the precursor alone first goes on depositing at 225 °C in rev-vdW-DF2. Only bare C atoms and chains become graphite, so any other fragments can jam the face, and delay that by over 100 K.", "rev-vdW-DF2": 0.0, "r²SCAN+rVV10": 0.0, "optB88-vdW": 0.0, "RPBE": 0.0}, {"member": "Al(CH3)3", "note": "The precursor's carbon has no sink in the model's main runs, so any that stays shuts the face, and limits the growth by assumption. A lack of deposition by the precursor alone, or a window's upper end, is therefore no sign that it's stable. In the other limit, if its carbon can also become graphite with no barrier, which may be too easy, the precursor alone first goes on depositing at 225 °C in rev-vdW-DF2. Only bare C atoms and chains become graphite, so any other fragments can jam the face, and delay that by over 100 K. Near or below the simulated amounts of CHC*, DFT's layers rebuild the face or react, so their saturation is unsure, and a real face may go on reacting.", "rev-vdW-DF2": 0.0, "r²SCAN+rVV10": 0.0, "optB88-vdW": 0.0, "RPBE": 0.0}, {"member": "AlH3(N(CH3)3)", "note": "The precursor's carbon has no sink in the model's main runs, so any that stays shuts the face, and limits the growth by assumption. A lack of deposition by the precursor alone, or a window's upper end, is therefore no sign that it's stable. In the other limit, if its carbon can also become graphite with no barrier, which may be too easy, the precursor alone first goes on depositing at 225 °C in rev-vdW-DF2. Only bare C atoms and chains become graphite, so any other fragments can jam the face, and delay that by over 100 K.", "rev-vdW-DF2": 0.0, "r²SCAN+rVV10": 0.0, "optB88-vdW": 0.0, "RPBE": 0.0}, {"member": "B2H6", "note": "The precursor's carbon has no sink in the model's main runs, so any that stays shuts the face, and limits the growth by assumption. A lack of deposition by the precursor alone, or a window's upper end, is therefore no sign that it's stable. In the other limit, if its carbon can also become graphite with no barrier, which may be too easy, the precursor alone first goes on depositing at 225 °C in rev-vdW-DF2. Only bare C atoms and chains become graphite, so any other fragments can jam the face, and delay that by over 100 K. Near or below the simulated amounts of B*, DFT's layers rebuild the face or react, so their saturation is unsure, and a real face may go on reacting.", "rev-vdW-DF2": 0.0, "r²SCAN+rVV10": 0.0, "optB88-vdW": 0.0, "RPBE": 0.0}, {"member": "CH3CH(CH3)OH", "note": "The precursor's carbon has no sink in the model's main runs, so any that stays shuts the face, and limits the growth by assumption. A lack of deposition by the precursor alone, or a window's upper end, is therefore no sign that it's stable. In the other limit, if its carbon can also become graphite with no barrier, which may be too easy, the precursor alone first goes on depositing at 225 °C in rev-vdW-DF2. Only bare C atoms and chains become graphite, so any other fragments can jam the face, and delay that by over 100 K.", "rev-vdW-DF2": 0.0, "r²SCAN+rVV10": 0.0, "optB88-vdW": 0.0, "RPBE": 0.0}, {"member": "CH3CH2I and then H2", "note": "With shared crowding, 0 K. The precursor's own deposition leaves 25 K of rev-vdW-DF2's window if its carbon can also become graphite with no barrier. At 300 °C rev-vdW-DF2 favours solid C after Rh(acac)3, by 0.94 eV an atom; and C after CH3CH2I, by 0.99 eV an atom. The model keeps such atoms on top, for another dose to remove, so a real film may be less pure, or that solid. The precursor's carbon has no sink in the model's main runs, so any that stays shuts the face, and limits the growth by assumption. A lack of deposition by the precursor alone, or a window's upper end, is therefore no sign that it's stable. In the other limit, if its carbon can also become graphite with no barrier, which may be too easy, the precursor alone first goes on depositing at 225 °C in rev-vdW-DF2. Only bare C atoms and chains become graphite, so any other fragments can jam the face, and delay that by over 100 K.", "rev-vdW-DF2": 225.0, "r²SCAN+rVV10": 200.0, "optB88-vdW": 250.0, "RPBE": 0.0}, {"member": "CH3CH2OH", "note": "The precursor's carbon has no sink in the model's main runs, so any that stays shuts the face, and limits the growth by assumption. A lack of deposition by the precursor alone, or a window's upper end, is therefore no sign that it's stable. In the other limit, if its carbon can also become graphite with no barrier, which may be too easy, the precursor alone first goes on depositing at 225 °C in rev-vdW-DF2. Only bare C atoms and chains become graphite, so any other fragments can jam the face, and delay that by over 100 K.", "rev-vdW-DF2": 0.0, "r²SCAN+rVV10": 0.0, "optB88-vdW": 0.0, "RPBE": 0.0}, {"member": "CH3OH", "note": "The precursor's carbon has no sink in the model's main runs, so any that stays shuts the face, and limits the growth by assumption. A lack of deposition by the precursor alone, or a window's upper end, is therefore no sign that it's stable. In the other limit, if its carbon can also become graphite with no barrier, which may be too easy, the precursor alone first goes on depositing at 225 °C in rev-vdW-DF2. Only bare C atoms and chains become graphite, so any other fragments can jam the face, and delay that by over 100 K.", "rev-vdW-DF2": 0.0, "r²SCAN+rVV10": 0.0, "optB88-vdW": 0.0, "RPBE": 0.0}, {"member": "H2", "note": "With shared crowding, 200 K. The precursor's own deposition leaves 25 K of rev-vdW-DF2's window if its carbon can also become graphite with no barrier. At 300 °C rev-vdW-DF2 favours solid C after Rh(acac)3, by 0.94 eV an atom. The model keeps such atoms on top, for another dose to remove, so a real film may be less pure, or that solid. The precursor's carbon has no sink in the model's main runs, so any that stays shuts the face, and limits the growth by assumption. A lack of deposition by the precursor alone, or a window's upper end, is therefore no sign that it's stable. In the other limit, if its carbon can also become graphite with no barrier, which may be too easy, the precursor alone first goes on depositing at 225 °C in rev-vdW-DF2. Only bare C atoms and chains become graphite, so any other fragments can jam the face, and delay that by over 100 K.", "rev-vdW-DF2": 225.0, "r²SCAN+rVV10": 200.0, "optB88-vdW": 250.0, "RPBE": 0.0}, {"member": "H2O", "note": "With shared crowding, 0 K. The precursor's own deposition leaves 0 K of rev-vdW-DF2's window if its carbon can also become graphite with no barrier. At 350 °C rev-vdW-DF2 favours solid C after Rh(acac)3, by 0.85 eV an atom. The model keeps such atoms on top, for another dose to remove, so a real film may be less pure, or that solid. The precursor's carbon has no sink in the model's main runs, so any that stays shuts the face, and limits the growth by assumption. A lack of deposition by the precursor alone, or a window's upper end, is therefore no sign that it's stable. In the other limit, if its carbon can also become graphite with no barrier, which may be too easy, the precursor alone first goes on depositing at 225 °C in rev-vdW-DF2. Only bare C atoms and chains become graphite, so any other fragments can jam the face, and delay that by over 100 K.", "rev-vdW-DF2": 150.0, "r²SCAN+rVV10": 100.0, "optB88-vdW": 150.0, "RPBE": 0.0}, {"member": "H2O2", "note": "With shared crowding, 0 K. The precursor's own deposition leaves 25 K of rev-vdW-DF2's window if its carbon can also become graphite with no barrier. At 300 °C rev-vdW-DF2 favours solid C after Rh(acac)3, by 0.92 eV an atom; and RhO2 after H2O2, by 0.09 eV an atom. The model keeps such atoms on top, for another dose to remove, so a real film may be less pure, or that solid. The precursor's carbon has no sink in the model's main runs, so any that stays shuts the face, and limits the growth by assumption. A lack of deposition by the precursor alone, or a window's upper end, is therefore no sign that it's stable. In the other limit, if its carbon can also become graphite with no barrier, which may be too easy, the precursor alone first goes on depositing at 225 °C in rev-vdW-DF2. Only bare C atoms and chains become graphite, so any other fragments can jam the face, and delay that by over 100 K.", "rev-vdW-DF2": 225.0, "r²SCAN+rVV10": 175.0, "optB88-vdW": 250.0, "RPBE": 0.0}, {"member": "HCHO", "note": "The precursor's carbon has no sink in the model's main runs, so any that stays shuts the face, and limits the growth by assumption. A lack of deposition by the precursor alone, or a window's upper end, is therefore no sign that it's stable. In the other limit, if its carbon can also become graphite with no barrier, which may be too easy, the precursor alone first goes on depositing at 225 °C in rev-vdW-DF2. Only bare C atoms and chains become graphite, so any other fragments can jam the face, and delay that by over 100 K.", "rev-vdW-DF2": 0.0, "r²SCAN+rVV10": 0.0, "optB88-vdW": 0.0, "RPBE": 0.0}, {"member": "HCOOH", "note": "The precursor's own deposition leaves 0 K of rev-vdW-DF2's window if its carbon can also become graphite with no barrier. At 400 °C rev-vdW-DF2 favours solid C after Rh(acac)3, by 0.89 eV an atom. The model keeps such atoms on top, for another dose to remove, so a real film may be less pure, or that solid. The precursor's carbon has no sink in the model's main runs, so any that stays shuts the face, and limits the growth by assumption. A lack of deposition by the precursor alone, or a window's upper end, is therefore no sign that it's stable. In the other limit, if its carbon can also become graphite with no barrier, which may be too easy, the precursor alone first goes on depositing at 225 °C in rev-vdW-DF2. Only bare C atoms and chains become graphite, so any other fragments can jam the face, and delay that by over 100 K.", "rev-vdW-DF2": 25.0, "r²SCAN+rVV10": 0.0, "optB88-vdW": 25.0, "RPBE": 0.0}, {"member": "HI and then H2", "note": "With shared crowding, 0 K. The precursor's own deposition leaves 25 K of rev-vdW-DF2's window if its carbon can also become graphite with no barrier. At 300 °C rev-vdW-DF2 favours solid C after Rh(acac)3, by 0.94 eV an atom; and C after HI, by 0.64 eV an atom. The model keeps such atoms on top, for another dose to remove, so a real film may be less pure, or that solid. The precursor's carbon has no sink in the model's main runs, so any that stays shuts the face, and limits the growth by assumption. A lack of deposition by the precursor alone, or a window's upper end, is therefore no sign that it's stable. In the other limit, if its carbon can also become graphite with no barrier, which may be too easy, the precursor alone first goes on depositing at 225 °C in rev-vdW-DF2. Only bare C atoms and chains become graphite, so any other fragments can jam the face, and delay that by over 100 K.", "rev-vdW-DF2": 225.0, "r²SCAN+rVV10": 200.0, "optB88-vdW": 250.0, "RPBE": 0.0}, {"member": "N2H4", "note": "With shared crowding, 25 K. The precursor's own deposition leaves 0 K of rev-vdW-DF2's window if its carbon can also become graphite with no barrier. At 325 °C rev-vdW-DF2 favours solid C after Rh(acac)3, by 0.88 eV an atom. The model keeps such atoms on top, for another dose to remove, so a real film may be less pure, or that solid. The precursor's carbon has no sink in the model's main runs, so any that stays shuts the face, and limits the growth by assumption. A lack of deposition by the precursor alone, or a window's upper end, is therefore no sign that it's stable. In the other limit, if its carbon can also become graphite with no barrier, which may be too easy, the precursor alone first goes on depositing at 225 °C in rev-vdW-DF2. Only bare C atoms and chains become graphite, so any other fragments can jam the face, and delay that by over 100 K.", "rev-vdW-DF2": 200.0, "r²SCAN+rVV10": 175.0, "optB88-vdW": 200.0, "RPBE": 0.0}, {"member": "N2O", "note": "With shared crowding, 0 K. The precursor's own deposition leaves 0 K of rev-vdW-DF2's window if its carbon can also become graphite with no barrier. At 350 °C rev-vdW-DF2 favours solid C after Rh(acac)3, by 0.84 eV an atom; and RhO2 after N2O, by 0.07 eV an atom. The model keeps such atoms on top, for another dose to remove, so a real film may be less pure, or that solid. The precursor's carbon has no sink in the model's main runs, so any that stays shuts the face, and limits the growth by assumption. A lack of deposition by the precursor alone, or a window's upper end, is therefore no sign that it's stable. In the other limit, if its carbon can also become graphite with no barrier, which may be too easy, the precursor alone first goes on depositing at 225 °C in rev-vdW-DF2. Only bare C atoms and chains become graphite, so any other fragments can jam the face, and delay that by over 100 K.", "rev-vdW-DF2": 150.0, "r²SCAN+rVV10": 125.0, "optB88-vdW": 175.0, "RPBE": 0.0}, {"member": "NH3", "note": "With shared crowding, 25 K. The precursor's own deposition leaves 0 K of rev-vdW-DF2's window if its carbon can also become graphite with no barrier. At 375 °C rev-vdW-DF2 favours solid C after Rh(acac)3, by 0.82 eV an atom. The model keeps such atoms on top, for another dose to remove, so a real film may be less pure, or that solid. The precursor's carbon has no sink in the model's main runs, so any that stays shuts the face, and limits the growth by assumption. A lack of deposition by the precursor alone, or a window's upper end, is therefore no sign that it's stable. In the other limit, if its carbon can also become graphite with no barrier, which may be too easy, the precursor alone first goes on depositing at 225 °C in rev-vdW-DF2. Only bare C atoms and chains become graphite, so any other fragments can jam the face, and delay that by over 100 K.", "rev-vdW-DF2": 100.0, "r²SCAN+rVV10": 75.0, "optB88-vdW": 100.0, "RPBE": 0.0}, {"member": "NH3 and then H2", "note": "With shared crowding, 200 K. The precursor's own deposition leaves 25 K of rev-vdW-DF2's window if its carbon can also become graphite with no barrier. At 300 °C rev-vdW-DF2 favours solid C after Rh(acac)3, by 0.94 eV an atom; and C after NH3, by 0.27 eV an atom. The model keeps such atoms on top, for another dose to remove, so a real film may be less pure, or that solid. The precursor's carbon has no sink in the model's main runs, so any that stays shuts the face, and limits the growth by assumption. A lack of deposition by the precursor alone, or a window's upper end, is therefore no sign that it's stable. In the other limit, if its carbon can also become graphite with no barrier, which may be too easy, the precursor alone first goes on depositing at 225 °C in rev-vdW-DF2. Only bare C atoms and chains become graphite, so any other fragments can jam the face, and delay that by over 100 K.", "rev-vdW-DF2": 225.0, "r²SCAN+rVV10": 200.0, "optB88-vdW": 250.0, "RPBE": 0.0}, {"member": "O2", "note": "With shared crowding, 0 K. The precursor's own deposition leaves 50 K of rev-vdW-DF2's window if its carbon can also become graphite with no barrier. At 300 °C rev-vdW-DF2 favours solid C after Rh(acac)3, by 0.93 eV an atom; and RhO2 after O2, by 0.40 eV an atom. The model keeps such atoms on top, for another dose to remove, so a real film may be less pure, or that solid. The precursor's carbon has no sink in the model's main runs, so any that stays shuts the face, and limits the growth by assumption. A lack of deposition by the precursor alone, or a window's upper end, is therefore no sign that it's stable. In the other limit, if its carbon can also become graphite with no barrier, which may be too easy, the precursor alone first goes on depositing at 225 °C in rev-vdW-DF2. Only bare C atoms and chains become graphite, so any other fragments can jam the face, and delay that by over 100 K. RhO2 leaves as fast as its vapour pressure in the model allows at 350 to 400 °C in RPBE. That rate is an upper bound, and the pressure can be several powers of ten off, so any etching, onset or end of growth there is unsure. Up to 400 °C the film is etched as RhO2 in only some functionals (375 to 400 °C in RPBE), so that may be their error. At 375 °C that gas's vapour pressure is about 1e-17 Pa in rev-vdW-DF2, 1e-23 Pa in r²SCAN+rVV10, 1e-18 Pa in optB88-vdW and 1e-5 Pa in RPBE.", "rev-vdW-DF2": 250.0, "r²SCAN+rVV10": 200.0, "optB88-vdW": 250.0, "RPBE": 0.0}, {"member": "O2 and then CH3OH", "note": "With shared crowding, 0 K. The precursor's own deposition leaves 0 K of rev-vdW-DF2's window if its carbon can also become graphite with no barrier. At 325 °C rev-vdW-DF2 favours solid C after Rh(acac)3, by 0.90 eV an atom; and RhO2 after O2, by 0.40 eV an atom; and C after CH3OH, by 0.22 eV an atom. The model keeps such atoms on top, for another dose to remove, so a real film may be less pure, or that solid. The precursor's carbon has no sink in the model's main runs, so any that stays shuts the face, and limits the growth by assumption. A lack of deposition by the precursor alone, or a window's upper end, is therefore no sign that it's stable. In the other limit, if its carbon can also become graphite with no barrier, which may be too easy, the precursor alone first goes on depositing at 225 °C in rev-vdW-DF2. Only bare C atoms and chains become graphite, so any other fragments can jam the face, and delay that by over 100 K. RhO2 leaves as fast as its vapour pressure in the model allows at 350 to 400 °C in RPBE. That rate is an upper bound, and the pressure can be several powers of ten off, so any etching, onset or end of growth there is unsure. Up to 400 °C the film is etched as RhO2 in only some functionals (375 to 400 °C in RPBE), so that may be their error. At 375 °C that gas's vapour pressure is about 1e-17 Pa in rev-vdW-DF2, 1e-23 Pa in r²SCAN+rVV10, 1e-18 Pa in optB88-vdW and 1e-5 Pa in RPBE.", "rev-vdW-DF2": 200.0, "r²SCAN+rVV10": 200.0, "optB88-vdW": 225.0, "RPBE": 0.0}, {"member": "O2 and then H2", "note": "With shared crowding, 250 K. The precursor's own deposition leaves 100 K of rev-vdW-DF2's window if its carbon can also become graphite with no barrier. At 275 °C rev-vdW-DF2 favours solid C after Rh(acac)3, by 0.93 eV an atom; and RhO2 after O2, by 0.39 eV an atom. The model keeps such atoms on top, for another dose to remove, so a real film may be less pure, or that solid. The precursor's carbon has no sink in the model's main runs, so any that stays shuts the face, and limits the growth by assumption. A lack of deposition by the precursor alone, or a window's upper end, is therefore no sign that it's stable. In the other limit, if its carbon can also become graphite with no barrier, which may be too easy, the precursor alone first goes on depositing at 225 °C in rev-vdW-DF2. Only bare C atoms and chains become graphite, so any other fragments can jam the face, and delay that by over 100 K. RhO2 leaves as fast as its vapour pressure in the model allows at 350 to 400 °C in RPBE. That rate is an upper bound, and the pressure can be several powers of ten off, so any etching, onset or end of growth there is unsure. Up to 400 °C the film is etched as RhO2 in only some functionals (375 to 400 °C in RPBE), so that may be their error. At 375 °C that gas's vapour pressure is about 1e-17 Pa in rev-vdW-DF2, 1e-23 Pa in r²SCAN+rVV10, 1e-18 Pa in optB88-vdW and 1e-5 Pa in RPBE.", "rev-vdW-DF2": 300.0, "r²SCAN+rVV10": 275.0, "optB88-vdW": 300.0, "RPBE": 0.0}, {"member": "O2 and then NH3", "note": "With shared crowding, 25 K. The precursor's own deposition leaves 50 K of rev-vdW-DF2's window if its carbon can also become graphite with no barrier. At 300 °C rev-vdW-DF2 favours solid C after Rh(acac)3, by 0.93 eV an atom; and RhO2 after O2, by 0.40 eV an atom; and RhO2 after NH3, by 0.39 eV an atom. The model keeps such atoms on top, for another dose to remove, so a real film may be less pure, or that solid. The precursor's carbon has no sink in the model's main runs, so any that stays shuts the face, and limits the growth by assumption. A lack of deposition by the precursor alone, or a window's upper end, is therefore no sign that it's stable. In the other limit, if its carbon can also become graphite with no barrier, which may be too easy, the precursor alone first goes on depositing at 225 °C in rev-vdW-DF2. Only bare C atoms and chains become graphite, so any other fragments can jam the face, and delay that by over 100 K. RhO2 leaves as fast as its vapour pressure in the model allows at 350 to 400 °C in RPBE. That rate is an upper bound, and the pressure can be several powers of ten off, so any etching, onset or end of growth there is unsure. Up to 400 °C the film is etched as RhO2 in only some functionals (375 to 400 °C in RPBE), so that may be their error. At 375 °C that gas's vapour pressure is about 1e-17 Pa in rev-vdW-DF2, 1e-23 Pa in r²SCAN+rVV10, 1e-18 Pa in optB88-vdW and 1e-5 Pa in RPBE.", "rev-vdW-DF2": 250.0, "r²SCAN+rVV10": 225.0, "optB88-vdW": 250.0, "RPBE": 0.0}, {"member": "O3", "note": "With shared crowding, 0 K. The precursor's own deposition leaves 50 K of rev-vdW-DF2's window if its carbon can also become graphite with no barrier. At 300 °C rev-vdW-DF2 favours solid C after Rh(acac)3, by 0.93 eV an atom; and RhO2 after O3, by 1.18 eV an atom. The model keeps such atoms on top, for another dose to remove, so a real film may be less pure, or that solid. The precursor's carbon has no sink in the model's main runs, so any that stays shuts the face, and limits the growth by assumption. A lack of deposition by the precursor alone, or a window's upper end, is therefore no sign that it's stable. In the other limit, if its carbon can also become graphite with no barrier, which may be too easy, the precursor alone first goes on depositing at 225 °C in rev-vdW-DF2. Only bare C atoms and chains become graphite, so any other fragments can jam the face, and delay that by over 100 K. RhO2 leaves as fast as its vapour pressure in the model allows at 350 °C in RPBE. That rate is an upper bound, and the pressure can be several powers of ten off, so any etching, onset or end of growth there is unsure.", "rev-vdW-DF2": 250.0, "r²SCAN+rVV10": 225.0, "optB88-vdW": 250.0, "RPBE": 0.0}, {"member": "O3 and then H2", "note": "With shared crowding, 125 K. The precursor's own deposition leaves 100 K of rev-vdW-DF2's window if its carbon can also become graphite with no barrier. At 275 °C rev-vdW-DF2 favours solid C after Rh(acac)3, by 0.93 eV an atom; and RhO2 after O3, by 1.21 eV an atom. The model keeps such atoms on top, for another dose to remove, so a real film may be less pure, or that solid. The precursor's carbon has no sink in the model's main runs, so any that stays shuts the face, and limits the growth by assumption. A lack of deposition by the precursor alone, or a window's upper end, is therefore no sign that it's stable. In the other limit, if its carbon can also become graphite with no barrier, which may be too easy, the precursor alone first goes on depositing at 225 °C in rev-vdW-DF2. Only bare C atoms and chains become graphite, so any other fragments can jam the face, and delay that by over 100 K.", "rev-vdW-DF2": 300.0, "r²SCAN+rVV10": 275.0, "optB88-vdW": 300.0, "RPBE": 0.0}, {"member": "Si2H6", "note": "The precursor's carbon has no sink in the model's main runs, so any that stays shuts the face, and limits the growth by assumption. A lack of deposition by the precursor alone, or a window's upper end, is therefore no sign that it's stable. In the other limit, if its carbon can also become graphite with no barrier, which may be too easy, the precursor alone first goes on depositing at 225 °C in rev-vdW-DF2. Only bare C atoms and chains become graphite, so any other fragments can jam the face, and delay that by over 100 K.", "rev-vdW-DF2": 0.0, "r²SCAN+rVV10": 0.0, "optB88-vdW": 0.0, "RPBE": 0.0}, {"member": "SiH4", "note": "The precursor's carbon has no sink in the model's main runs, so any that stays shuts the face, and limits the growth by assumption. A lack of deposition by the precursor alone, or a window's upper end, is therefore no sign that it's stable. In the other limit, if its carbon can also become graphite with no barrier, which may be too easy, the precursor alone first goes on depositing at 225 °C in rev-vdW-DF2. Only bare C atoms and chains become graphite, so any other fragments can jam the face, and delay that by over 100 K.", "rev-vdW-DF2": 0.0, "r²SCAN+rVV10": 0.0, "optB88-vdW": 0.0, "RPBE": 0.0}, {"member": "Zn(C2H5)2", "note": "The precursor's carbon has no sink in the model's main runs, so any that stays shuts the face, and limits the growth by assumption. A lack of deposition by the precursor alone, or a window's upper end, is therefore no sign that it's stable. In the other limit, if its carbon can also become graphite with no barrier, which may be too easy, the precursor alone first goes on depositing at 225 °C in rev-vdW-DF2. Only bare C atoms and chains become graphite, so any other fragments can jam the face, and delay that by over 100 K. Zn leaves as fast as its vapour pressure in the model allows at 200 to 650 °C in r²SCAN+rVV10. That rate is an upper bound, and the pressure can be several powers of ten off, so any etching, onset or end of growth there is unsure. Near or below the simulated amounts of CHC*, DFT's layers rebuild the face or react, so their saturation is unsure, and a real face may go on reacting.", "rev-vdW-DF2": 0.0, "r²SCAN+rVV10": 0.0, "optB88-vdW": 0.0, "RPBE": 0.0}, {"member": "chd", "note": "The precursor's carbon has no sink in the model's main runs, so any that stays shuts the face, and limits the growth by assumption. A lack of deposition by the precursor alone, or a window's upper end, is therefore no sign that it's stable. In the other limit, if its carbon can also become graphite with no barrier, which may be too easy, the precursor alone first goes on depositing at 225 °C in rev-vdW-DF2. Only bare C atoms and chains become graphite, so any other fragments can jam the face, and delay that by over 100 K.", "rev-vdW-DF2": 0.0, "r²SCAN+rVV10": 0.0, "optB88-vdW": 0.0, "RPBE": 0.0}], "agreement": {"margin": 25.0, "all methods but RPBE": {"on_each_member's_sign": {"agree": 15, "disagree": 0, "too_close_to_tell": 14}, "on_each_pair's_order": {"agree": 268, "disagree": 0, "too_close_to_tell": 138}}, "all methods": {"on_each_member's_sign": {"agree": 0, "disagree": 0, "too_close_to_tell": 29}, "on_each_pair's_order": {"agree": 0, "disagree": 0, "too_close_to_tell": 406}}, "r²SCAN+rVV10 against rev-vdW-DF2": {"on_each_member's_sign": {"agree": 15, "disagree": 0, "too_close_to_tell": 14}, "on_each_pair's_order": {"agree": 269, "disagree": 0, "too_close_to_tell": 137}, "mean_difference": -15.5, "mean_absolute_difference_as_percent_of_the_mean_size": 13.6, "mean_absolute_difference_in_changes_between_members_as_percent_of_their_mean_size": 13.8}, "optB88-vdW against rev-vdW-DF2": {"on_each_member's_sign": {"agree": 15, "disagree": 0, "too_close_to_tell": 14}, "on_each_pair's_order": {"agree": 270, "disagree": 0, "too_close_to_tell": 136}, "mean_difference": 6.03, "mean_absolute_difference_as_percent_of_the_mean_size": 5.3, "mean_absolute_difference_in_changes_between_members_as_percent_of_their_mean_size": 7.4}, "RPBE against rev-vdW-DF2": {"on_each_member's_sign": {"agree": 0, "disagree": 0, "too_close_to_tell": 29}, "on_each_pair's_order": {"agree": 0, "disagree": 0, "too_close_to_tell": 406}, "mean_difference": -114.0, "mean_absolute_difference_as_percent_of_the_mean_size": 100.0, "mean_absolute_difference_in_changes_between_members_as_percent_of_their_mean_size": 100.0}}}]}